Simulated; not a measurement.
{"series": "Adsorption of the methylchlorosilanes on hydroxylated anatase TiO₂(001), with 4.7 terminal OH per nm²", "what_changes": "the number of Cl", "about": "These values are gathered from the members' own records, and the series may have further members that aren't given here. A pair of members is compared in the methods that have both. The methods disagree on it if two put it in opposite orders, each by more than any stated margin, and it's otherwise too close to tell if one is within that margin. Signs are counted likewise. A percentage is null where the mean size is within the margin. Agreement between methods doesn't show that they're right.", "quantities": [{"quantity": "adsorption energy, in eV", "methods_and_checks": ["Plane-wave PAW DFT, with one adsorbate in a periodic slab's cell. A learned potential proposed the poses, r²SCAN+rVV10 relaxed the best, and the other functionals took its lowest structure, which they relaxed again on metals and left as it was elsewhere, so another form may be lower in them. Each value is for the lowest structure found in which the adsorbate stays whole, counted from the clean slab and the free adsorbate, and is negative for binding. A member that reacted in every start, or in effect in its lowest structure, is missing. Reactions weren't searched for and no barrier was calculated, so a member with no remark on a lower product may be only metastable too. Members can also differ in their cell, as each one's coverage shows, and unlike surfaces in their slab's thickness and in how fully they're ended."], "members": [{"member": "SiMe4", "note": "0.8 per nm²; no bond to the surface; its class is unchecked against measurements", "r²SCAN+rVV10": -0.46, "rev-vdW-DF2": -0.39, "RPBE-D3": -0.55, "HSE06-D3": -0.59, "ωB97M-V": -0.48}, {"member": "SiMe3Cl", "note": "0.8 per nm²; hydrogen-bonded; its class is unchecked against measurements", "r²SCAN+rVV10": -0.6, "rev-vdW-DF2": -0.53, "RPBE-D3": -0.7, "HSE06-D3": -0.76, "ωB97M-V": -0.63}, {"member": "SiMe2Cl2", "note": "0.8 per nm²; Cl bonded to the surface's Ti at 2.48 Å, hydrogen-bonded; its class is unchecked against measurements", "r²SCAN+rVV10": -0.85, "rev-vdW-DF2": -0.56, "RPBE-D3": -0.35, "HSE06-D3": -0.91, "ωB97M-V": -0.86}, {"member": "SiMeCl3", "note": "0.8 per nm²; Cl bonded to the surface's Ti at 2.49 Å, hydrogen-bonded; its class is unchecked against measurements", "r²SCAN+rVV10": -0.82, "rev-vdW-DF2": -0.52, "RPBE-D3": -0.28, "HSE06-D3": -0.9, "ωB97M-V": -0.84}, {"member": "SiCl4", "note": "0.8 per nm²; Cl bonded to the surface's Ti at 2.48 Å, hydrogen-bonded; its class is unchecked against measurements", "r²SCAN+rVV10": -0.75, "rev-vdW-DF2": -0.45, "RPBE-D3": -0.19, "HSE06-D3": -0.85, "ωB97M-V": -0.77}], "agreement": {"margin": 0.05, "all methods": {"on_each_member's_sign": {"agree": 5, "disagree": 0}, "on_each_pair's_order": {"agree": 2, "disagree": 6, "too_close_to_tell": 2}}, "rev-vdW-DF2 against r²SCAN+rVV10": {"on_each_member's_sign": {"agree": 5, "disagree": 0}, "on_each_pair's_order": {"agree": 6, "disagree": 1, "too_close_to_tell": 3}, "mean_difference": 0.206, "mean_absolute_difference_as_percent_of_the_mean_size": 29.6, "mean_absolute_difference_in_changes_between_members_as_percent_of_their_mean_size": 69.0}, "RPBE-D3 against r²SCAN+rVV10": {"on_each_member's_sign": {"agree": 5, "disagree": 0}, "on_each_pair's_order": {"agree": 3, "disagree": 6, "too_close_to_tell": 1}, "mean_difference": 0.282, "mean_absolute_difference_as_percent_of_the_mean_size": 51.4, "mean_absolute_difference_in_changes_between_members_as_percent_of_their_mean_size": 195.0}, "HSE06-D3 against r²SCAN+rVV10": {"on_each_member's_sign": {"agree": 5, "disagree": 0}, "on_each_pair's_order": {"agree": 8, "disagree": 0, "too_close_to_tell": 2}, "mean_difference": -0.106, "mean_absolute_difference_as_percent_of_the_mean_size": 15.2, "mean_absolute_difference_in_changes_between_members_as_percent_of_their_mean_size": 25.0}, "ωB97M-V against r²SCAN+rVV10": {"on_each_member's_sign": {"agree": 5, "disagree": 0}, "on_each_pair's_order": {"agree": 9, "disagree": 0, "too_close_to_tell": 1}, "mean_difference": -0.02, "mean_absolute_difference_as_percent_of_the_mean_size": 2.9, "mean_absolute_difference_in_changes_between_members_as_percent_of_their_mean_size": 4.0}}}]}